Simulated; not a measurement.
{"series": "Selective deposition: RuO₄ [ruthenium tetroxide] on a layer of BuSH [butanethiol] on each surface", "what_changes": "the surface", "about": "These values are gathered from the members' own records, and the series may have further members that aren't given here. A pair of members is compared in the methods that have both. The methods disagree on it if two put it in opposite orders, each by more than any stated margin, and it's otherwise too close to tell if one is within that margin. Signs are counted likewise. A percentage is null where the mean size is within the margin. Agreement between methods doesn't show that they're right.", "quantities": [{"quantity": "the whole precursor's adsorption energy on the full layer, in eV", "methods_and_checks": ["Plane-wave PAW DFT on slabs in the DFT code. Learned potentials proposed the structures, r²SCAN+rVV10 converged them, and any other method is a single point on those. Energies have no zero-point terms. Each member has the fastest of its searched reactions, by transition-state theory at 250 °C and 10 Pa, so the sort can change along the series. A product can fall back until its by-product leaves, or until a further step uses it up, which is assumed to take a second. An H atom that splits off an arriving molecule on a metal is assumed not to return. The layer is one packing in a small periodic cell, on an ideal slab, and a missing molecule repeats in every cell. A real layer has a range of gaps, and boundaries and dirt, and can spread aside to make room. A co-reactant can also change it, as by hydrolysing a silane's remaining ligands. So these numbers don't say whether a real film grows. No barrier in a layer has been checked against a measurement. Forty cases on layers were searched again, from another seed and with twice the effort. In r²SCAN+rVV10, 76 bound states moved by 0.06 eV on average (5% of the binding), and three were lower by 0.2 to 0.9 eV. 126 reactions' tops moved by 0.15 eV (13% of their mean distance from the gas's level): 12 were lower by 0.2 to 1.3 eV, and 14 higher by 0.2 to 1.0. So the fastest rate at 250 °C moved over a hundredfold on 17 of 75 faces. Both searches share their potentials and their rules for sites, and can miss the same path. These are calculated steps on ideal slabs, and no forecast of whether or where a film grows, even where the methods agree. A rule that we built on such steps called 22 of 50 published cases of selective deposition rightly (44%), where always saying “no selectivity” gets 25."], "members": [{"member": "bare Cu(111)", "note": "It's held by a transfer of charge, with no bond, and so this depends on its coverage.", "r²SCAN+rVV10": -0.9, "rev-vdW-DF2": -0.8, "optB88-vdW": -0.94}, {"member": "bare Ru(0001)", "note": "It binds more strongly beyond a barrier to its entry. It's held by a transfer of charge, with no bond, and so this depends on its coverage.", "r²SCAN+rVV10": -1.23, "rev-vdW-DF2": -0.99, "optB88-vdW": -1.19}, {"member": "bare TiN(100)", "r²SCAN+rVV10": -0.6, "rev-vdW-DF2": -0.47, "optB88-vdW": -0.61}], "agreement": {"margin": 0.1, "all methods": {"on_each_member's_sign": {"agree": 3, "disagree": 0}, "on_each_pair's_order": {"agree": 3, "disagree": 0}}, "rev-vdW-DF2 against r²SCAN+rVV10": {"on_each_member's_sign": {"agree": 3, "disagree": 0}, "on_each_pair's_order": {"agree": 3, "disagree": 0}, "mean_difference": 0.157, "mean_absolute_difference_as_percent_of_the_mean_size": 17.2, "mean_absolute_difference_in_changes_between_members_as_percent_of_their_mean_size": 22.2}, "optB88-vdW against r²SCAN+rVV10": {"on_each_member's_sign": {"agree": 3, "disagree": 0}, "on_each_pair's_order": {"agree": 3, "disagree": 0}, "mean_difference": -0.00333, "mean_absolute_difference_as_percent_of_the_mean_size": 3.3, "mean_absolute_difference_in_changes_between_members_as_percent_of_their_mean_size": 12.7}}}, {"quantity": "the energy of the fastest reaction's top on the full layer, from the reactants, in eV"}, {"quantity": "the whole precursor's adsorption energy on the layer with one molecule missing, in eV", "methods_and_checks": ["Plane-wave PAW DFT on slabs in the DFT code. Learned potentials proposed the structures, r²SCAN+rVV10 converged them, and any other method is a single point on those. Energies have no zero-point terms. Each member has the fastest of its searched reactions, by transition-state theory at 250 °C and 10 Pa, so the sort can change along the series. A product can fall back until its by-product leaves, or until a further step uses it up, which is assumed to take a second. An H atom that splits off an arriving molecule on a metal is assumed not to return. The layer is one packing in a small periodic cell, on an ideal slab, and a missing molecule repeats in every cell. A real layer has a range of gaps, and boundaries and dirt, and can spread aside to make room. A co-reactant can also change it, as by hydrolysing a silane's remaining ligands. So these numbers don't say whether a real film grows. No barrier in a layer has been checked against a measurement. Forty cases on layers were searched again, from another seed and with twice the effort. In r²SCAN+rVV10, 76 bound states moved by 0.06 eV on average (5% of the binding), and three were lower by 0.2 to 0.9 eV. 126 reactions' tops moved by 0.15 eV (13% of their mean distance from the gas's level): 12 were lower by 0.2 to 1.3 eV, and 14 higher by 0.2 to 1.0. So the fastest rate at 250 °C moved over a hundredfold on 17 of 75 faces. Both searches share their potentials and their rules for sites, and can miss the same path. These are calculated steps on ideal slabs, and no forecast of whether or where a film grows, even where the methods agree. A rule that we built on such steps called 22 of 50 published cases of selective deposition rightly (44%), where always saying “no selectivity” gets 25."], "members": [{"member": "bare Cu(111)", "r²SCAN+rVV10": -3.24, "rev-vdW-DF2": -2.38, "optB88-vdW": -2.56}, {"member": "bare Ru(0001)", "r²SCAN+rVV10": -2.43, "rev-vdW-DF2": -1.92, "optB88-vdW": -2.16}, {"member": "bare TiN(100)", "note": "It's held by a transfer of charge, with no bond, and so this depends on its coverage.", "r²SCAN+rVV10": -0.86, "rev-vdW-DF2": -0.68, "optB88-vdW": -0.88}], "agreement": {"margin": 0.1, "all methods": {"on_each_member's_sign": {"agree": 3, "disagree": 0}, "on_each_pair's_order": {"agree": 3, "disagree": 0}}, "rev-vdW-DF2 against r²SCAN+rVV10": {"on_each_member's_sign": {"agree": 3, "disagree": 0}, "on_each_pair's_order": {"agree": 3, "disagree": 0}, "mean_difference": 0.517, "mean_absolute_difference_as_percent_of_the_mean_size": 23.7, "mean_absolute_difference_in_changes_between_members_as_percent_of_their_mean_size": 28.6}, "optB88-vdW against r²SCAN+rVV10": {"on_each_member's_sign": {"agree": 3, "disagree": 0}, "on_each_pair's_order": {"agree": 3, "disagree": 0}, "mean_difference": 0.31, "mean_absolute_difference_as_percent_of_the_mean_size": 14.9, "mean_absolute_difference_in_changes_between_members_as_percent_of_their_mean_size": 29.4}}}]}